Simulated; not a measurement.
{"formula": "NaRaH3", "space_group": "Pm-3m", "property": "band gap", "method": {"name": "HSE06, without phonons or spin–orbit coupling, but for the values that name the coupling", "program": "dft", "known_error": "In our tests on 150 semiconductors to which it gave 1 to 4 eV, HSE06 missed the measured gap by 0.3 eV on average, and was up to about 1 eV too narrow in ionic ones."}, "notes": ["The change that spin–orbit coupling makes to the gap is from HSE06 made self-consistent with it.", "The remaining notes are on the crystal's structure and ground state.", "Nearly all the compounds of Ra from which the hull is built are copies of like elements' compounds, so a missing competing phase is likelier than usual."], "values": {"band_gap_eV": 3.19, "gap_type": "indirect", "valence_top_at": "X", "conduction_bottom_at": "M", "least_direct_gap_eV": 3.95, "least_direct_gap_at": "M", "band_gap_with_spin_orbit_eV": 3.2, "least_direct_gap_with_spin_orbit_eV": 3.76}, "structure": {"cell": {"a": 4.338}, "sites": [["Na", "1a", 0, 0, 0], ["Ra", "1b", 0.5, 0.5, 0.5], ["H", "3d", 0.5, 0, 0]], "relaxed_in": "r²SCAN", "starting_structure": "a guess, made by putting other elements into another crystal's structure, with its cell estimated from like compounds, by learned potentials and a fit to DFT's volumes"}, "ground_state": {"method": "r²SCAN", "program": "dft", "energy_above_hull_meV_per_atom": 0, "band_gap_eV": 2.82, "band_gap_with_spin_orbit_eV": 2.83, "magnetic_order": "none"}, "run_times": {"this_property": ["HSE06 single point with band energies, 2 runs (5 atoms): 5 s (54 k-points, bands at 2 k-points) and 6 s (108 k-points, bands at 1 k-point) on 16 vCPUs (Intel Xeon).", "HSE06+SOC single point with band energies (5 atoms, 54 k-points, bands at 2 k-points): 2.2 min on 16 vCPUs (Intel Xeon).", "Together these used 38 vCPU-minutes."]}}